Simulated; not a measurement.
{"series": "Reactions of TaI5 in the gas: insertion at Ta–I", "what_changes": "the other molecule", "about": "These values are gathered from the members' own records, and the series may have further members that aren't given here. A pair of members is compared in the methods that have both. The methods disagree on it if two put it in opposite orders, each by more than any stated margin, and it's otherwise too close to tell if one is within that margin. Signs are counted likewise. A percentage is null where the mean size is within the margin. Agreement between methods doesn't show that they're right.", "quantities": [{"quantity": "the reaction's enthalpy at 298 K, in kJ/mol", "methods_and_checks": ["Single points in def2-TZVPD in PySCF, on ωB97X-D3(BJ) structures (or in a few cases ωB97X-V's) that the learned potential OrbMol-v2 proposed, with harmonic thermal terms. Each is one reaction of free molecules in the gas, which was listed by rule, and the pair may react faster in another way. Against measurements on small molecules, ωB97M-V missed three of our five marks. Its reaction enthalpies are off by 7 kJ/mol on average (8%) in 27 cases with no transition metal, which passed, and by 20 (24%) in 14 with one, which missed. Its 16 rates of abstraction are off threefold on average, which passed. Its 12 other rates are off twentyfold, and their changes between like cases by 106%, which missed. The worst are its only two of transition metals: Ti(NMe2)4 with NH3 is ten million times too slow, for no known reason, and Fe(CO)4 with H2, which changes spin, 20,000 times too fast. Its 20 activation energies are off by 7 kJ/mol (42%), which missed. In that order CCSD(T), which lacks that Ti case, is off by 6%, 16%, elevenfold, eightfold and 21%. Four more cases have no calculated rate. Nearly all the rates are of silanes and germanes, and none is of Mo, W, Ru, Rh or Ir, nor of an exchange between centres, a silylation, an addition to an oxo or a transfer of O."], "members": [{"member": "TaI5 + GeH2 → Ta(GeH2I)I4", "note": "Its own record has doubts.", "ωB97M-V": -181.8, "PW6B95-D3(BJ)": -190.0, "PBE0-D3(BJ)": -195.0, "r²SCAN-D4": -183.2}, {"member": "TaI5 + SiCl2 → Ta(SiCl2I)I4", "note": "Its own record has doubts.", "ωB97M-V": -126.0, "PW6B95-D3(BJ)": -142.1, "PBE0-D3(BJ)": -147.3, "r²SCAN-D4": -129.8}, {"member": "TaI5 + SiF2 → Ta(SiF2I)I4", "note": "Its own record has doubts.", "ωB97M-V": -115.4, "PW6B95-D3(BJ)": -130.2, "PBE0-D3(BJ)": -136.4, "r²SCAN-D4": -130.1}, {"member": "TaI5 + SiH2 → Ta(SiH2I)I4", "note": "Its own record has doubts.", "ωB97M-V": -227.9, "PW6B95-D3(BJ)": -241.5, "PBE0-D3(BJ)": -246.1, "r²SCAN-D4": -233.1}, {"member": "TaI5 + SiHCl → Ta(SiHClI)I4", "note": "Its own record has doubts.", "ωB97M-V": -188.3, "PW6B95-D3(BJ)": -202.6, "PBE0-D3(BJ)": -208.0, "r²SCAN-D4": -193.3}], "agreement": {"margin": 4.0, "all methods": {"on_each_member's_sign": {"agree": 5, "disagree": 0}, "on_each_pair's_order": {"agree": 9, "disagree": 0, "too_close_to_tell": 1}}, "PW6B95-D3(BJ) against ωB97M-V": {"on_each_member's_sign": {"agree": 5, "disagree": 0}, "on_each_pair's_order": {"agree": 10, "disagree": 0}, "mean_difference": -13.4, "mean_absolute_difference_as_percent_of_the_mean_size": 8.0, "mean_absolute_difference_in_changes_between_members_as_percent_of_their_mean_size": 5.9}, "PBE0-D3(BJ) against ωB97M-V": {"on_each_member's_sign": {"agree": 5, "disagree": 0}, "on_each_pair's_order": {"agree": 10, "disagree": 0}, "mean_difference": -18.7, "mean_absolute_difference_as_percent_of_the_mean_size": 11.1, "mean_absolute_difference_in_changes_between_members_as_percent_of_their_mean_size": 6.6}, "r²SCAN-D4 against ωB97M-V": {"on_each_member's_sign": {"agree": 5, "disagree": 0}, "on_each_pair's_order": {"agree": 9, "disagree": 0, "too_close_to_tell": 1}, "mean_difference": -6.02, "mean_absolute_difference_as_percent_of_the_mean_size": 3.6, "mean_absolute_difference_in_changes_between_members_as_percent_of_their_mean_size": 9.7}}}]}